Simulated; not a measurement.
{"material": "I4/mmm TiAl₃(112) on Pnma GdAlO₃(001)", "family": "metals on semiconductors and insulators", "design": {"substrate": "GdAlO3", "film": "TiAl3", "fit": 1}, "method": "One abrupt interface between two stoichiometric slabs in vacuum, at 0 K, with the film strained to the substrate. Indices are on the axes of each space group's standard setting. Each crystal was relaxed beforehand in r²SCAN+rVV10 in VASP. The learned potential PET-MAD ranked its faces and endings, and with D3 chose the arrangement, and but for magnetic metals and some other magnets set the film's thinning and inner displacements and each slab's far face, which DFT holds as they are. r²SCAN+rVV10 in our DFT code (PAW, 480 eV, dipole correction) relaxed up to 6 Å on each side of the interface, and the same atoms of each slab alone, for up to three pairs of endings. The values are those of the pair with the highest work of separation less the cost of its two cuts, which is the potential's less what the bare slabs gain in DFT. Band edges are those of the unstrained bulk crystals in HSE06, plus any spin–orbit shift from r²SCAN in VASP, lined up by the atoms' potentials in each slab's middle, and followed to the interface along any field there.", "check_against_measurements": {"summary": "The barriers were compared with published measurements on 249 pairs, whatever face was measured and with a pair's two barriers related by its measured gap, and were 0.45 eV off for electrons and 0.53 for holes (root mean square), with the largest misses on wide gaps. Their differences between two substrates under one metal beat predicting none, though for electrons only narrowly without the gaps of over 5 eV, but those between two metals on one substrate didn't: they were 0.44 eV off against 0.38, though 70% of those measured at 0.2 eV or more had the right sign. The works were compared with those of 62 pairs, mostly from liquid drops on ceramics or glass and then raised by 28% (the median by which the solid metals' calculated surface energies exceed their liquids' measured surface tensions), and were 0.76 J/m² too high on average, most of all on nitrides, SiC and diamond, and their differences were worse than predicting none (1.04 against 0.54 J/m²). The dipole is unchecked. Where two metals' barriers were calculated to differ by 0.65 eV or more, the measured difference was typically a third of that, so a ranking of metals is the calculation's, and may not hold in real contacts. The 25 electron barriers that were calculated at 0.6 eV or less, with 1.5 eV or more for holes, were 0.5 eV too low on average. About a fifth of the library was added after this comparison: most of its magnets, ordered alloys and semimetals, every crystal of over 24 atoms, and those with Pr, Nd or a noble gas. Eleven electron barriers with those metals, seven of them Cr's, were then 0.77 eV off, or 0.43 without Cr on BN, which was 2.2 eV too low. Three more were stopped unfinished.", "properties": {"electron barrier": {"bar": "missed, with an error in a change of substrate of 0.63 eV, against a bar of 0.40 and 1.31 for predicting no change", "least_change_taken_as_resolved": "0.65 eV"}, "hole barrier": {"bar": "missed, with an error in a change of substrate of 0.80 eV, against a bar of 0.40 and 1.71 for predicting no change", "least_change_taken_as_resolved": "0.8 eV"}}, "failed": {"a barrier's change between two metals on one substrate": "an error of 0.44 eV, against a bar of 0.40 and 0.38 for predicting no change", "work of separation": "an error in a change of 1.04 J/m², against a bar of 0.45 and 0.54 for predicting no change"}}, "known_limit": "Against measurements of liquid metals on crystals with a gap, this method's works of separation did worse than predicting no change. They are those of ideal, clean faces, and can be many times the measured ones, above all on diamond, SiC and nitrides. Where our DFT code holds a lanthanide's 4f shell in the core, it uses pslibrary's PAW files with an added f projector. That projector was set by agreement with VASP, so a repeat in VASP isn't wholly independent.", "warnings": ["The 4f electrons of Gd are held in the core, as for a trivalent atom, by pslibrary's PAW files with an added f projector that was set by agreement with VASP.", "Nothing tests how far the two crystals would react in time, or whether this interface could be grown. Other faces, endings or oxygen contents can give very different values."], "substrate": {"formula": "GdAlO3", "space_group": "Pnma", "lattice_lengths_A": [5.278, 7.403, 5.214], "face": "(001)", "cells_in_the_ending": 1, "outer_planes_before_relaxing": "O₂, O at 0.7 Å, Gd₂Al₂ at 1.1 Å, O at 1.5 Å", "on_the_relaxed_bare_face": "each element's outermost atom lies at a depth of 0.0 Å for O, 0.8 Å for Gd and 1.0 Å for Al", "hse06_gap_eV": 6.84, "r2scan_rvv10_gap_without_spin_orbit_coupling_eV": 5.81, "spin_orbit_coupling_included": true, "bare_ionisation_energy_eV": 7.66, "bare_electron_affinity_eV": 0.83}, "film": {"formula": "TiAl3", "space_group": "I4/mmm", "lattice_lengths_A": [3.816, 3.816, 8.548], "face": "(112)", "cells_in_the_ending": 1, "outer_planes_before_relaxing": "TiAl₃, TiAl₃ at 2.3 Å", "on_the_relaxed_bare_face": "each element's outermost atom lies at a depth of 0.0 Å for Al and 0.2 Å for Ti", "note": "The lattice lengths are the unstrained crystal's, and the bare levels the strained film's.", "bare_work_function_eV": 4.27}, "fit": "3 cells of TiAl₃(112) on 2 of GdAlO₃(001), with [1-10] along [100], in 78.1 Å² and 212 atoms; the film is strained by −2.2% and −2.4% in the plane and +0.5% along its normal", "values": {"electron_barrier_eV": 2.43, "hole_barrier_eV": 4.4, "work_of_separation_J_per_m2": 1.54, "shortest_distance_across_A": 1.85, "interface_dipole_eV": 1.01}, "standard_errors": {}, "definitions": {"electron_barrier_eV": "The substrate's conduction edge less the Fermi level.", "hole_barrier_eV": "The Fermi level less the substrate's valence edge.", "work_of_separation_J_per_m2": "The energy to part the interface into two relaxed slabs, with the film still strained.", "shortest_distance_across_A": "The shortest distance between an atom of the substrate and one of the film.", "interface_dipole_eV": "How far joining raises the film's levels against the substrate's, from where a common vacuum level puts them."}, "search": ["the learned potential PET-MAD, with D3's dispersion, relaxed 30 placings of 2 pairs of endings, and has a work of separation of 1.69 J/m² for this one", "GdAlO₃ ends, before relaxing and in one cell of its face, in O₂, O at 0.7 Å, Gd₂Al₂ at 1.1 Å, O at 1.5 Å", "TiAl₃ ends, before relaxing and in one cell of its face, in TiAl₃, TiAl₃ at 2.3 Å", "the potential has no spin, and was given Y in place of Gd"], "other_endings": ["in the same DFT with GdAlO₃ ending in O, O at 0.4 Å, O at 1.1 Å, Gd₂Al₂ at 1.5 Å (the cut goes through a plane of O₂, and leaves it partly filled, with O), which ranks 0.19 J/m² behind: electron barrier 2.40 eV, hole barrier 4.44 eV, dipole +0.60 eV and work of separation 1.49 J/m², with a bare ionisation energy of 8.11 eV for GdAlO₃ and Al–O nearest across (its joined cell's furthest atom, of O, moved 0.63 Å)"], "bonding": "shortest distance across 1.85 Å (Al–O, the film's atom first); contacts within 1.17 times their covalent radii and 0.7 Å of both atoms' shortest: Al–O 3.8 per nm² at 1.85–2.02 Å, Ti–O 3.8 per nm² at 1.97–2.12 Å, Al–Gd 7.7 per nm² at 3.04–3.51 Å", "structure": {"cell_A": [[5.278, 0.0, 0.0], [0.0, 14.805, 0.0], [0.0, 0.0, 44.8]], "symbols": "O O O Gd Al Al Gd O O O O O O Gd Al Al Gd O O O O O O Gd Al Al Gd O O O O O O Gd Al Al Gd O O O O O O Gd Al Al Gd O O O O O O Gd Al Al Gd O O O O O O Gd Al Al Gd O O O O O O Gd Al Al Gd O O O O O O Gd Al Al Gd O O O O O O Gd Al Al Gd O O O O O O Gd Al Al Gd O O O O O O Gd Al Al Gd O O O O O O Gd Al Al Gd O O O O O O Gd Al Al Gd O O O Ti Al Al Al Ti Al Al Al Ti Al Al Al Ti Al Al Al Ti Al Al Al Ti Al Al Al Ti Al Al Al Ti Al Al Al Ti Al Al Al Ti Al Al Al Ti Al Al Al Ti Al Al Al Ti Al Al Al Ti Al Al Al Ti Al Al Al Ti Al Al Al Ti Al Al Al Ti Al Al Al", "substrate_atoms": 140, "positions_from_the_learned_potential_A": [[1.69, 3.58, 7.0], [1.69, 0.13, 7.0], [5.28, 5.55, 7.54], [2.72, 1.85, 7.83], [0.14, 14.76, 7.97], [0.14, 3.75, 7.97], [2.41, 5.55, 7.8], [5.06, 1.85, 8.04], [3.75, 3.98, 8.93], [3.76, 7.12, 8.93], [1.06, 3.98, 9.51], [1.07, 7.12, 9.51], [2.49, 1.85, 10.04], [4.99, 5.55, 10.4], [2.64, 0.0, 10.47], [2.64, 3.7, 10.47], [0.23, 1.85, 10.54], [2.77, 5.55, 10.9], [4.16, 3.37, 11.56], [4.16, 0.33, 11.56], [1.55, 3.38, 12.01], [1.55, 0.32, 12.01], [0.08, 5.55, 12.67], [2.85, 1.85, 13.02], [0.0, 0.0, 13.07], [0.0, 3.7, 13.07], [2.42, 5.55, 13.12], [5.2, 1.85, 13.46], [3.77, 4.0, 14.18], [3.77, 7.1, 14.18], [1.13, 4.0, 14.56], [1.13, 7.1, 14.56], [2.56, 1.85, 15.28], [5.06, 5.55, 15.62], [2.64, 0.0, 15.67], [2.64, 3.7, 15.67], [0.22, 1.85, 15.72], [2.72, 5.55, 16.07], [4.15, 3.4, 16.79], [4.15, 0.3, 16.79], [1.51, 3.4, 17.16], [1.51, 0.3, 17.16], [0.08, 5.55, 17.88], [2.85, 1.85, 18.23], [0.0, 0.0, 18.28], [0.0, 3.7, 18.28], [2.42, 5.55, 18.33], [5.2, 1.85, 18.68], [3.73, 4.0, 19.36], [3.74, 7.09, 19.36], [1.1, 4.01, 19.8], [1.11, 7.1, 19.81], [2.48, 1.85, 20.47], [5.02, 5.54, 20.75], [2.63, 0.01, 20.9], [2.62, 3.69, 20.88], [0.22, 1.83, 20.91], [2.76, 5.55, 21.27], [4.15, 3.36, 21.91], [4.15, 0.33, 21.96], [1.48, 3.37, 22.44], [1.48, 0.33, 22.46], [0.17, 5.55, 22.96], [2.79, 1.87, 23.49], [5.19, 0.0, 23.5], [5.17, 3.72, 23.43], [2.4, 5.58, 23.47], [5.04, 1.88, 23.98], [3.58, 4.0, 24.34], [3.83, 7.08, 24.36], [1.69, 10.98, 7.0], [1.69, 7.53, 7.0], [5.28, 12.96, 7.54], [2.72, 9.26, 7.83], [0.14, 7.35, 7.97], [0.14, 11.15, 7.97], [2.41, 12.96, 7.8], [5.06, 9.25, 8.04], [3.75, 11.38, 8.93], [3.76, 14.53, 8.93], [1.06, 11.38, 9.51], [1.07, 14.52, 9.51], [2.49, 9.25, 10.04], [4.99, 12.95, 10.4], [2.64, 7.4, 10.47], [2.64, 11.1, 10.47], [0.23, 9.25, 10.54], [2.77, 12.95, 10.9], [4.16, 10.77, 11.56], [4.16, 7.73, 11.56], [1.55, 10.78, 12.01], [1.55, 7.72, 12.01], [0.08, 12.95, 12.67], [2.85, 9.25, 13.02], [0.0, 7.4, 13.07], [0.0, 11.1, 13.07], [2.42, 12.95, 13.12], [5.2, 9.25, 13.46], [3.77, 11.4, 14.18], [3.77, 14.51, 14.18], [1.13, 11.4, 14.56], [1.13, 14.51, 14.56], [2.56, 9.25, 15.28], [5.06, 12.95, 15.62], [2.64, 7.4, 15.67], [2.64, 11.1, 15.67], [0.22, 9.25, 15.72], [2.72, 12.95, 16.07], [4.15, 10.8, 16.79], [4.15, 7.7, 16.79], [1.51, 10.8, 17.16], [1.51, 7.7, 17.16], [0.08, 12.95, 17.88], [2.85, 9.25, 18.23], [0.0, 7.4, 18.28], [0.0, 11.1, 18.28], [2.42, 12.95, 18.33], [5.2, 9.25, 18.68], [3.74, 11.42, 19.37], [3.74, 14.5, 19.38], [1.11, 11.41, 19.82], [1.1, 14.49, 19.81], [2.53, 9.26, 20.46], [5.03, 12.97, 20.79], [2.67, 7.42, 20.88], [2.67, 11.1, 20.9], [0.29, 9.26, 20.88], [2.76, 12.95, 21.3], [4.26, 10.76, 21.9], [4.24, 7.76, 21.89], [1.62, 10.79, 22.48], [1.62, 7.71, 22.47], [0.17, 12.96, 23.03], [2.97, 9.25, 23.56], [0.02, 7.39, 23.36], [0.04, 11.11, 23.41], [2.43, 12.96, 23.51], [0.05, 9.22, 23.93], [3.8, 11.37, 24.36], [3.57, 14.61, 24.46], [1.92, 14.47, 37.69], [4.56, 14.32, 37.8], [0.63, 11.94, 37.75], [3.21, 11.94, 37.76], [4.56, 1.05, 35.47], [1.92, 1.08, 35.42], [3.25, 13.39, 35.46], [0.6, 13.39, 35.46], [1.92, 12.34, 33.16], [4.56, 12.34, 33.16], [0.61, 0.0, 33.16], [3.24, 0.0, 33.16], [4.56, 13.75, 30.87], [1.92, 13.75, 30.86], [3.25, 1.41, 30.87], [0.6, 1.41, 30.87], [1.96, 0.33, 28.6], [4.6, 0.35, 28.55], [0.56, 12.69, 28.58], [3.19, 12.69, 28.58], [4.33, 11.54, 26.24], [1.67, 11.61, 26.3], [3.35, 14.09, 26.28], [0.7, 14.09, 26.33], [1.92, 4.6, 37.69], [4.56, 4.45, 37.8], [0.63, 2.07, 37.75], [3.21, 2.07, 37.76], [4.56, 5.98, 35.47], [1.92, 6.01, 35.42], [3.25, 3.52, 35.46], [0.6, 3.52, 35.46], [1.92, 2.47, 33.16], [4.56, 2.47, 33.16], [0.61, 4.94, 33.16], [3.24, 4.94, 33.16], [4.56, 3.88, 30.87], [1.92, 3.88, 30.86], [3.25, 6.34, 30.87], [0.6, 6.35, 30.87], [1.97, 5.28, 28.55], [4.6, 5.28, 28.56], [0.66, 2.82, 28.56], [3.31, 2.82, 28.61], [4.79, 1.67, 26.09], [2.1, 1.83, 26.49], [3.41, 4.14, 26.19], [0.72, 4.27, 26.32], [1.92, 9.53, 37.69], [4.56, 9.38, 37.8], [0.63, 7.01, 37.75], [3.21, 7.01, 37.76], [4.56, 10.92, 35.47], [1.92, 10.95, 35.42], [3.25, 8.46, 35.46], [0.6, 8.46, 35.46], [1.92, 7.41, 33.16], [4.56, 7.41, 33.16], [0.61, 9.87, 33.16], [3.24, 9.87, 33.16], [4.56, 8.81, 30.87], [1.92, 8.81, 30.86], [3.25, 11.28, 30.87], [0.6, 11.28, 30.87], [1.87, 10.24, 28.64], [4.51, 10.23, 28.63], [0.55, 7.8, 28.54], [3.19, 7.71, 28.64], [4.37, 6.71, 26.22], [1.7, 6.86, 26.32], [3.06, 9.17, 26.59], [0.4, 9.19, 25.91]], "relaxed_positions_A": [[1.69, 3.58, 7.0], [1.69, 0.13, 7.0], [5.28, 5.55, 7.54], [2.72, 1.85, 7.83], [0.14, 14.76, 7.97], [0.14, 3.75, 7.97], [2.41, 5.55, 7.8], [5.06, 1.85, 8.04], [3.75, 3.98, 8.93], [3.76, 7.12, 8.93], [1.06, 3.98, 9.51], [1.07, 7.12, 9.51], [2.49, 1.85, 10.04], [4.99, 5.55, 10.4], [2.64, 0.0, 10.47], [2.64, 3.7, 10.47], [0.23, 1.85, 10.54], [2.77, 5.55, 10.9], [4.16, 3.37, 11.56], [4.16, 0.33, 11.56], [1.55, 3.38, 12.01], [1.55, 0.32, 12.01], [0.08, 5.55, 12.67], [2.85, 1.85, 13.02], [0.0, 0.0, 13.07], [0.0, 3.7, 13.07], [2.42, 5.55, 13.12], [5.2, 1.85, 13.46], [3.77, 4.0, 14.18], [3.77, 7.1, 14.18], [1.13, 4.0, 14.56], [1.13, 7.1, 14.56], [2.56, 1.85, 15.28], [5.06, 5.55, 15.62], [2.64, 0.0, 15.67], [2.64, 3.7, 15.67], [0.22, 1.85, 15.72], [2.72, 5.55, 16.07], [4.15, 3.4, 16.79], [4.15, 0.3, 16.79], [1.51, 3.4, 17.16], [1.51, 0.3, 17.16], [0.08, 5.55, 17.88], [2.85, 1.85, 18.23], [0.0, 0.0, 18.28], [0.0, 3.7, 18.28], [2.42, 5.55, 18.33], [5.2, 1.85, 18.68], [3.75, 3.98, 19.38], [3.76, 7.11, 19.38], [1.12, 3.99, 19.77], [1.13, 7.12, 19.78], [2.51, 1.84, 20.5], [5.04, 5.54, 20.78], [2.62, 0.01, 20.92], [2.61, 3.68, 20.89], [0.19, 1.83, 20.94], [2.72, 5.55, 21.24], [4.12, 3.39, 21.95], [4.12, 0.3, 22.02], [1.45, 3.4, 22.43], [1.45, 0.32, 22.46], [0.13, 5.55, 23.02], [2.74, 1.88, 23.59], [5.17, 0.0, 23.52], [5.15, 3.73, 23.45], [2.41, 5.57, 23.49], [5.09, 1.89, 24.0], [3.59, 3.98, 24.41], [3.83, 7.07, 24.44], [1.69, 10.98, 7.0], [1.69, 7.53, 7.0], [5.28, 12.96, 7.54], [2.72, 9.26, 7.83], [0.14, 7.35, 7.97], [0.14, 11.15, 7.97], [2.41, 12.96, 7.8], [5.06, 9.25, 8.04], [3.75, 11.38, 8.93], [3.76, 14.53, 8.93], [1.06, 11.38, 9.51], [1.07, 14.52, 9.51], [2.49, 9.25, 10.04], [4.99, 12.95, 10.4], [2.64, 7.4, 10.47], [2.64, 11.1, 10.47], [0.23, 9.25, 10.54], [2.77, 12.95, 10.9], [4.16, 10.77, 11.56], [4.16, 7.73, 11.56], [1.55, 10.78, 12.01], [1.55, 7.72, 12.01], [0.08, 12.95, 12.67], [2.85, 9.25, 13.02], [0.0, 7.4, 13.07], [0.0, 11.1, 13.07], [2.42, 12.95, 13.12], [5.2, 9.25, 13.46], [3.77, 11.4, 14.18], [3.77, 14.51, 14.18], [1.13, 11.4, 14.56], [1.13, 14.51, 14.56], [2.56, 9.25, 15.28], [5.06, 12.95, 15.62], [2.64, 7.4, 15.67], [2.64, 11.1, 15.67], [0.22, 9.25, 15.72], [2.72, 12.95, 16.07], [4.15, 10.8, 16.79], [4.15, 7.7, 16.79], [1.51, 10.8, 17.16], [1.51, 7.7, 17.16], [0.08, 12.95, 17.88], [2.85, 9.25, 18.23], [0.0, 7.4, 18.28], [0.0, 11.1, 18.28], [2.42, 12.95, 18.33], [5.2, 9.25, 18.68], [3.76, 11.41, 19.39], [3.76, 14.52, 19.41], [1.13, 11.4, 19.79], [1.12, 14.5, 19.79], [2.56, 9.26, 20.49], [5.06, 12.96, 20.84], [2.66, 7.42, 20.89], [2.67, 11.1, 20.92], [0.26, 9.26, 20.91], [2.73, 12.96, 21.3], [4.22, 10.79, 21.95], [4.2, 7.71, 21.93], [1.58, 10.81, 22.47], [1.57, 7.7, 22.44], [0.13, 12.96, 23.12], [2.91, 9.24, 23.65], [-0.01, 7.38, 23.38], [0.01, 11.1, 23.43], [2.44, 12.97, 23.58], [0.06, 9.21, 23.94], [3.8, 11.34, 24.44], [3.61, 14.65, 24.57], [2.05, 14.48, 37.78], [4.69, 14.33, 37.9], [0.76, 11.96, 37.85], [3.34, 11.95, 37.86], [4.69, 1.06, 35.57], [2.05, 1.09, 35.52], [3.37, 13.4, 35.56], [0.73, 13.4, 35.56], [2.05, 12.35, 33.26], [4.68, 12.35, 33.26], [0.73, 0.01, 33.26], [3.37, 0.02, 33.26], [4.69, 13.76, 30.97], [2.04, 13.76, 30.96], [3.37, 1.42, 30.97], [0.73, 1.42, 30.97], [2.05, 0.33, 28.69], [4.69, 0.38, 28.61], [0.69, 12.71, 28.69], [3.31, 12.7, 28.69], [4.44, 11.58, 26.3], [1.78, 11.62, 26.39], [3.4, 14.11, 26.37], [0.77, 14.1, 26.4], [2.05, 4.61, 37.78], [4.69, 4.46, 37.9], [0.76, 2.08, 37.85], [3.34, 2.08, 37.86], [4.69, 5.99, 35.57], [2.05, 6.02, 35.52], [3.37, 3.53, 35.56], [0.73, 3.53, 35.56], [2.05, 2.48, 33.26], [4.68, 2.48, 33.26], [0.73, 4.95, 33.26], [3.37, 4.95, 33.26], [4.69, 3.89, 30.97], [2.04, 3.89, 30.96], [3.37, 6.36, 30.97], [0.73, 6.36, 30.97], [2.09, 5.29, 28.57], [4.72, 5.32, 28.64], [0.75, 2.83, 28.66], [3.41, 2.83, 28.73], [4.89, 1.67, 26.1], [2.19, 1.88, 26.6], [3.52, 4.13, 26.26], [0.81, 4.29, 26.34], [2.05, 9.54, 37.78], [4.69, 9.4, 37.9], [0.76, 7.02, 37.85], [3.34, 7.02, 37.86], [4.69, 10.93, 35.57], [2.05, 10.96, 35.52], [3.37, 8.47, 35.56], [0.73, 8.47, 35.56], [2.05, 7.42, 33.26], [4.68, 7.42, 33.26], [0.73, 9.88, 33.26], [3.37, 9.89, 33.26], [4.69, 8.82, 30.97], [2.04, 8.82, 30.96], [3.37, 11.29, 30.97], [0.73, 11.29, 30.97], [2.01, 10.26, 28.74], [4.65, 10.26, 28.7], [0.68, 7.82, 28.63], [3.32, 7.74, 28.74], [4.47, 6.73, 26.28], [1.79, 6.94, 26.38], [3.19, 9.19, 26.68], [0.47, 9.23, 25.92]], "largest_force_eV_per_A": 0.014}, "run_times": ["structure search with the learned potential PET-MAD and D3 (212 atoms): 599 s on 16 vCPUs (AMD EPYC).", "r²SCAN+rVV10 potentials and edges of a bulk crystal in our DFT code (20 atoms): 5 s on 16 vCPUs (AMD EPYC).", "HSE06 band edges of a bulk crystal in our DFT code (20 atoms): 28 s on 16 vCPUs (AMD EPYC).", "r²SCAN+rVV10 relaxation of a slab in our DFT code, 5 runs (140 to 212 atoms): 999 to 4,608 s each on 16 vCPUs (AMD EPYC, Intel Xeon).", "r²SCAN+rVV10 single point of a slab in our DFT code, 4 runs (140 to 212 atoms): 178 to 1,396 s each on 16 vCPUs (AMD EPYC, Intel Xeon).", "r²SCAN+rVV10 relaxation of a slab in our DFT code (72 atoms): 41 s on 16 vCPUs (AMD EPYC).", "r²SCAN+rVV10 single point of a slab in our DFT code (72 atoms): 42 s on 16 vCPUs (Intel Xeon)."]}